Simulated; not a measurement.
{"series": "OH replaced by Cl, on a rearranged form of amorphous Al₂O₃ with OH", "what_changes": "the coverage", "about": "These values are gathered from the members' own records, and the series may have further members that aren't given here. A pair of members is compared in the methods that have both. The methods disagree on it if two put it in opposite orders, each by more than any stated margin, and it's otherwise too close to tell if one is within that margin. Signs are counted likewise. A percentage is null where the mean size is within the margin. Agreement between methods doesn't show that they're right.", "quantities": [{"quantity": "the mean energy of OH(surface) + HCl(g) → Cl(surface) + H₂O(g), in eV"}, {"quantity": "the rise of the vacuum level over the slab's inside, in eV", "methods_and_checks": ["r²SCAN+rVV10, on the lowest structures that a search on learned potentials and DFT's relaxations found. A mean or a change counts from the starting surface. RPBE, rev-vdW-DF2 and HSE06 are single points on the r²SCAN+rVV10 structures and lattice, and of those only rev-vdW-DF2 has dispersion. The cell keeps the untreated lattice, so a modified layer can be strained. Energies have no zero-point, thermal or spin–orbit terms, and none is a barrier. These values haven't been checked against measurements. The starting surface is a rearranged form, which a search with nothing added found below the surface as it was first made. A rebuilt layer's shift of levels depends on the structure that its search ended in, which all the methods share. In 76 such layers a second search moved it by a mean 22% (0.24 eV) in r²SCAN+rVV10, and by up to 2 eV, with a change of sign. It moved 78 plain overlayers' shifts by a mean 4%, and seven of those by 0.05 to 0.5 eV."], "members": [{"member": "0.9 per nm²", "r²SCAN+rVV10": 0.7, "RPBE": 0.69, "rev-vdW-DF2": 0.67, "HSE06": 0.71}, {"member": "1.8 per nm²", "RPBE": 1.4, "rev-vdW-DF2": 1.36, "HSE06": 1.45}, {"member": "3.6 per nm²", "r²SCAN+rVV10": 2.54, "RPBE": 2.48, "rev-vdW-DF2": 2.43, "HSE06": 2.57}, {"member": "5.4 per nm²", "r²SCAN+rVV10": 2.82, "RPBE": 2.76, "rev-vdW-DF2": 2.69, "HSE06": 2.86}]}, {"quantity": "the energy to take off AlCl₃(g), in eV", "methods_and_checks": ["r²SCAN+rVV10. Each value is one local removal from the lowest structure that a search found, with ligands from within 5 Å. What stays behind was only relaxed, so a value is an upper bound, and can jump by several eV between members with the atom that was within reach and how well its hole heals. All the methods share those structures, so their agreement doesn't make such a jump a trend in etching. None has been checked against a measurement. RPBE, rev-vdW-DF2 and HSE06 are single points on the r²SCAN+rVV10 structures and lattice, and of those only rev-vdW-DF2 has dispersion. The cell keeps the untreated lattice, so a modified layer can be strained. Energies have no zero-point, thermal or spin–orbit terms, and none is a barrier."], "members": [{"member": "3.6 per nm²", "note": "Bonds cut: 4 Al–O and 2 Al–Cl. It had 1 of its 3 ligands, and took 2 from other atoms. With the rest in its lowest known form it would be 5.48 eV in r²SCAN+rVV10.", "r²SCAN+rVV10": 6.12, "RPBE": 4.68, "rev-vdW-DF2": 5.68, "HSE06": 5.43}, {"member": "5.4 per nm²", "note": "Bonds cut: 3 Al–O and 3 Al–Cl. It had 1 of its 3 ligands, and took 2 from other atoms.", "r²SCAN+rVV10": 5.17, "RPBE": 3.36, "rev-vdW-DF2": 4.66, "HSE06": 4.43}], "agreement": {"margin": 0.03, "all methods": {"on_each_member's_sign": {"agree": 2, "disagree": 0}, "on_each_pair's_order": {"agree": 1, "disagree": 0}}, "RPBE against r²SCAN+rVV10": {"on_each_member's_sign": {"agree": 2, "disagree": 0}, "on_each_pair's_order": {"agree": 1, "disagree": 0}, "mean_difference": -1.63, "mean_absolute_difference_as_percent_of_the_mean_size": 28.8, "mean_absolute_difference_in_changes_between_members_as_percent_of_their_mean_size": 38.9}, "rev-vdW-DF2 against r²SCAN+rVV10": {"on_each_member's_sign": {"agree": 2, "disagree": 0}, "on_each_pair's_order": {"agree": 1, "disagree": 0}, "mean_difference": -0.475, "mean_absolute_difference_as_percent_of_the_mean_size": 8.4, "mean_absolute_difference_in_changes_between_members_as_percent_of_their_mean_size": 7.4}, "HSE06 against r²SCAN+rVV10": {"on_each_member's_sign": {"agree": 2, "disagree": 0}, "on_each_pair's_order": {"agree": 1, "disagree": 0}, "mean_difference": -0.715, "mean_absolute_difference_as_percent_of_the_mean_size": 12.7, "mean_absolute_difference_in_changes_between_members_as_percent_of_their_mean_size": 5.3}}}]}